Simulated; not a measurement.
{"formula": "Sc2CoNiGa10", "space_group": "P4/mmm", "property": "Bader charges", "method": {"name": "r²SCAN, with Bader's analysis of the density", "program": "our DFT code", "known_error": "In our tests on over 100 crystals, our DFT code's and VASP's mean charges of an element differed by 0.01 e in the median, and by about 0.3 e at most, in perchlorates, where our DFT code's match a calculation with all the electrons."}, "notes": ["Sites are numbered by element in the order of the structure's list, and are given only where an element's atoms differ by 0.05 e or more.", "A Bader charge is not an oxidation state: in a salt it's usually smaller, and in an alloy it also counts how the atoms share the space.", "Our own script averages the atoms' charges, and gives any maximum of the density on a bond between two like atoms of a non-metal or metalloid to those atoms.", "Electrons between the atoms, as in an electride, count as an atom's unless the density has a maximum there."], "structure": {"cell": {"a": 4.118, "c": 13.074}, "sites": [["Sc", "2g", 0, 0, 0.2487], ["Co", "1a", 0, 0, 0], ["Ni", "1b", 0, 0, 0.5], ["Ga", "2h", 0.5, 0.5, 0.2509], ["Ga", "4i", 0, 0.5, 0.0982], ["Ga", "4i", 0, 0.5, 0.3998]], "relaxed_in": "r²SCAN", "starting_structure": "a guess, made by putting other elements into another crystal's structure, and relaxing or resizing it with learned potentials"}, "values": {"mean_charges_e": {"Sc": 1.42, "Co": -0.58, "Ni": -0.59, "Ga": -0.17}, "charges_of_unlike_sites_e": {"Ga1": -0.49, "Ga2": -0.08, "Ga3": -0.09}, "mean_basin_volumes_Å3": {"Sc": 11.0, "Co": 13.7, "Ni": 13.8, "Ga": 17.2}}, "ground_state": {"method": "r²SCAN", "program": "our DFT code", "energy_above_hull_meV_per_atom": 0, "magnetic_order": "none"}, "run_times": {"this_property": ["Our DFT code, r²SCAN single point with Bader charges (14 atoms, 392 k-points): 42 s on 4 vCPUs (AMD EPYC)."]}}